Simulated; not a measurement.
{"material": "P-3m1 Ba₅Nb₄O₁₅(0001) on P4/nmm AgLaOS(001)", "family": "junctions of semiconductors and insulators", "design": {"substrate": "AgLaOS", "film": "Ba5Nb4O15", "fit": 1}, "method": "One abrupt interface between two stoichiometric slabs in vacuum, at 0 K, with the film strained to the substrate. Indices are on the axes of each space group's standard setting. Each crystal was relaxed beforehand in r²SCAN+rVV10 in VASP. The learned potential PET-MAD ranked its faces and endings, and with D3 chose the arrangement, and but for magnetic metals and some other magnets set the film's thinning and inner displacements and each slab's far face, which DFT holds as they are. r²SCAN+rVV10 in our DFT code (PAW, 480 eV, dipole correction) relaxed up to 6 Å on each side of the interface, and the same atoms of each slab alone, for up to three pairs of endings. The values are those of the pair with the highest work of separation less the cost of its two cuts, which is the potential's less what the bare slabs gain in DFT. Band edges are those of the unstrained bulk crystals in HSE06, plus any spin–orbit shift from r²SCAN in VASP, lined up by the atoms' potentials in each slab's middle, and followed to the interface along any field there.", "check_against_measurements": {"summary": "The valence offsets were compared with published measurements on 103 pairs, whatever face was measured, and the conduction offsets on 40, many of them derived from measured gaps. They were 0.91 and 0.93 eV off (root mean square). Half of the valence offsets were within 0.38 eV, but 19 missed by over 1 eV, and the worst by 3.9 eV. Sorted afterwards, those with a face that is said to be made neutral by a partly filled plane, or with a warning of a field, did no better than predicting no change, and those with a gap of over 6 eV were about 1.2 eV off. The work and the dipole are unchecked. About a fifth of the library was added after this comparison: most of its magnets, ordered alloys and semimetals, every crystal of over 24 atoms, and those with Pr, Nd or a noble gas.", "properties": {"valence offset": {"bar": "missed, with a mean error in a change of 0.92 eV, against a bar of 0.35 and 1.76 for predicting no change", "least_change_taken_as_resolved": "0.95 eV"}, "conduction offset": {"bar": "missed, with a mean error in a change of 0.70 eV, against a bar of 0.35 and 1.42 for predicting no change", "least_change_taken_as_resolved": "0.95 eV"}}}, "warnings": ["Nothing tests how far the two crystals would react in time, or whether this interface could be grown. Other faces, endings or oxygen contents can give very different values."], "caution": "Some of these results are doubtful; see the notes after them.", "substrate": {"formula": "AgLaOS", "space_group": "P4/nmm", "lattice_lengths_A": [4.052, 4.052, 9.009], "face": "(001)", "cells_in_the_ending": 1, "outer_planes_before_relaxing": "Ag, S at 1.7 Å (the cut goes through a plane of Ag₂, and leaves it partly filled, with Ag)", "on_the_relaxed_bare_face": "each element's outermost atom lies at a depth of 0.0 Å for Ag, 0.5 Å for S, 2.7 Å for La and 3.9 Å for O", "hse06_gap_eV": 2.39, "r2scan_rvv10_gap_without_spin_orbit_coupling_eV": 1.77, "spin_orbit_coupling_included": true, "bare_ionisation_energy_eV": 5.7, "bare_electron_affinity_eV": 3.3}, "film": {"formula": "Ba5Nb4O15", "space_group": "P-3m1", "lattice_lengths_A": [5.789, 5.789, 11.753], "face": "(0001)", "cells_in_the_ending": 1, "outer_planes_before_relaxing": "Ba, O₃ at 0.5 Å, Nb at 1.3 Å, BaO₃ at 2.7 Å", "on_the_relaxed_bare_face": "each element's outermost atom lies at a depth of 0.0 Å for Ba, 0.3 Å for O and 1.2 Å for Nb", "note": "The lattice lengths are the unstrained crystal's, and the bare levels the strained film's.", "hse06_gap_eV": 4.1, "r2scan_rvv10_gap_without_spin_orbit_coupling_eV": 3.18, "spin_orbit_coupling_included": true, "bare_ionisation_energy_eV": 5.5, "bare_electron_affinity_eV": 1.4}, "fit": "3 cells of Ba₅Nb₄O₁₅(0001) on 5 of AgLaOS(001), with [11-20] along [110], in 82.1 Å² and 224 atoms; the film is strained by −1.0% and −4.8% in the plane and +2.7% along its normal", "values": {"valence_offset_eV": -2.2, "conduction_offset_eV": -0.5, "work_of_separation_J_per_m2": 1.15, "shortest_distance_across_A": 2.29, "interface_dipole_eV": -2.4, "alignment": "staggered (type II), with the lower conduction edge in Ba₅Nb₄O₁₅ and the higher valence edge in AgLaOS"}, "standard_errors": {}, "definitions": {"valence_offset_eV": "The film's valence edge less the substrate's.", "conduction_offset_eV": "The film's conduction edge less the substrate's.", "work_of_separation_J_per_m2": "The energy to part the interface into two relaxed slabs, with the film still strained.", "shortest_distance_across_A": "The shortest distance between an atom of the substrate and one of the film.", "interface_dipole_eV": "How far joining raises the film's levels against the substrate's, from where a common vacuum level puts them."}, "search": ["the learned potential PET-MAD, with D3's dispersion, relaxed 32 placings, and has a work of separation of 1.15 J/m² for this one", "AgLaOS ends, before relaxing and in one cell of its face, in Ag, S at 1.7 Å (the cut goes through a plane of Ag₂, and leaves it partly filled, with Ag)", "Ba₅Nb₄O₁₅ ends, before relaxing and in one cell of its face, in Ba, O₃ at 0.5 Å, Nb at 1.3 Å, BaO₃ at 2.7 Å"], "other_endings": [], "bonding": "shortest distance across 2.29 Å (O–Ag, the film's atom first); contacts within 1.17 times their covalent radii and 0.7 Å of both atoms' shortest: O–Ag 3.7 per nm² at 2.29–2.43 Å, Ba–S 4.9 per nm² at 3.11–3.54 Å, Nb–Ag 1.2 per nm² at 3.18 Å", "structure": {"cell_A": [[4.052, 4.052, 0.0], [-12.156, 8.104, 0.0], [0.0, 0.0, 56.0]], "symbols": "Ag S La O O La S Ag Ag S La O O La S Ag Ag S La O O La S Ag Ag S La O O La S Ag Ag S La O O La S Ag Ag S La O O La S Ag Ag S La O O La S Ag Ag S La O O La S Ag Ag S La O O La S Ag Ag S La O O La S Ag Ba O O O Nb Ba O O O Nb Ba O O O Nb O O O Ba Nb O O O Ba Ba O O O Nb Ba O O O Nb Ba O O O Nb O O O Ba Nb O O O Ba Ba O O O Nb Ba O O O Nb Ba O O O Nb O O O Ba Nb O O O Ba Ba O O O Nb Ba O O O Nb Ba O O O Nb O O O Ba Nb O O O Ba Ba O O O Nb Ba O O O Nb Ba O O O Nb O O O Ba Nb O O O Ba Ba O O O Nb Ba O O O Nb Ba O O O Nb O O O Ba Nb O O O Ba", "substrate_atoms": 80, "positions_from_the_learned_potential_A": [[-8.1, 8.1, 7.44], [-8.11, 10.12, 8.64], [-6.08, 8.1, 10.29], [-8.11, 8.1, 11.48], [-6.08, 10.13, 11.51], [-8.1, 10.13, 12.74], [-6.08, 8.1, 14.27], [-8.1, 8.1, 16.01], [-6.08, 10.13, 16.01], [-8.1, 10.13, 17.75], [-6.08, 8.1, 19.29], [-8.1, 8.1, 20.52], [-6.07, 10.13, 20.49], [-8.1, 10.14, 21.71], [-6.0, 8.26, 23.36], [-8.19, 8.43, 24.51], [-4.05, 4.05, 7.44], [-4.06, 6.07, 8.64], [-2.03, 4.05, 10.29], [-4.05, 4.05, 11.48], [-2.03, 6.08, 11.51], [-4.05, 6.08, 12.74], [-2.03, 4.05, 14.27], [-4.05, 4.05, 16.01], [-2.03, 6.08, 16.01], [-4.05, 6.08, 17.75], [-2.03, 4.05, 19.29], [-4.05, 4.06, 20.5], [-2.03, 6.08, 20.53], [-4.06, 6.08, 21.75], [-2.06, 3.98, 23.33], [-1.85, 6.04, 24.53], [-4.05, 8.1, 7.44], [-8.11, 6.07, 8.64], [-2.03, 8.1, 10.29], [-4.05, 8.1, 11.48], [-6.08, 6.08, 11.51], [-8.1, 6.08, 12.74], [-6.08, 4.05, 14.27], [-4.05, 8.1, 16.01], [-6.08, 6.08, 16.01], [-8.1, 6.08, 17.75], [-6.08, 4.05, 19.29], [-4.05, 8.11, 20.53], [-6.07, 6.08, 20.53], [-8.11, 6.08, 21.74], [-5.95, 4.14, 23.39], [-6.25, 6.22, 24.76], [-8.1, 12.15, 7.44], [-0.01, 2.02, 8.64], [-10.13, 8.1, 10.29], [4.05, 4.05, 11.48], [2.03, 2.03, 11.51], [-0.0, 2.03, 12.74], [-10.13, 8.1, 14.27], [0.0, 0.0, 16.01], [2.03, 2.03, 16.01], [-0.0, 2.03, 17.75], [-10.13, 8.1, 19.29], [0.0, 0.01, 20.5], [2.02, 2.03, 20.5], [0.01, 2.02, 21.74], [-10.23, 8.06, 23.31], [-8.06, 11.7, 24.8], [0.0, 4.05, 7.44], [-0.01, 6.07, 8.64], [2.02, 4.05, 10.29], [-0.0, 4.05, 11.48], [-2.03, 2.03, 11.51], [-0.0, 6.08, 12.74], [2.03, 4.05, 14.27], [-0.0, 4.05, 16.01], [-2.03, 2.03, 16.01], [-0.0, 6.08, 17.75], [2.03, 4.05, 19.29], [-0.0, 4.05, 20.51], [-2.03, 2.03, 20.52], [-0.0, 6.09, 21.71], [1.99, 3.84, 23.32], [-2.19, 1.89, 24.53], [-6.36, 6.36, 48.56], [-4.38, 8.43, 48.18], [-7.08, 9.06, 48.19], [-9.08, 7.07, 48.19], [-8.64, 8.63, 47.34], [-5.51, 9.55, 46.06], [-7.56, 7.55, 45.79], [-4.87, 6.84, 45.83], [-6.85, 4.86, 45.83], [-6.41, 6.4, 44.76], [-8.67, 8.66, 43.5], [-7.99, 5.96, 43.5], [-5.97, 7.99, 43.5], [-5.29, 5.28, 43.5], [-5.52, 9.56, 42.24], [-4.38, 8.42, 41.2], [-7.08, 9.11, 41.19], [-9.12, 7.07, 41.19], [-6.42, 6.4, 40.99], [-8.68, 8.66, 39.69], [-7.53, 7.53, 38.83], [-4.84, 6.87, 38.83], [-6.88, 4.82, 38.83], [-5.53, 9.56, 38.3], [-6.41, 6.4, 36.64], [-4.41, 8.44, 36.11], [-7.1, 9.09, 36.1], [-9.11, 7.09, 36.1], [-8.66, 8.65, 35.24], [-5.52, 9.56, 33.95], [-7.56, 7.55, 33.74], [-4.86, 6.85, 33.75], [-6.86, 4.85, 33.75], [-6.42, 6.41, 32.7], [-8.67, 8.66, 31.44], [-7.99, 5.96, 31.44], [-5.97, 7.99, 31.44], [-5.29, 5.28, 31.43], [-5.51, 9.57, 30.19], [-4.37, 8.41, 29.15], [-7.06, 9.14, 29.09], [-9.11, 7.07, 29.13], [-6.42, 6.44, 28.91], [-8.71, 8.71, 27.65], [-7.58, 7.56, 26.75], [-4.83, 6.89, 26.75], [-6.94, 4.87, 26.78], [-5.51, 9.64, 26.19], [-0.96, 5.01, 48.56], [-3.03, 3.02, 48.18], [-1.68, 7.71, 48.19], [-3.68, 5.72, 48.19], [-3.24, 7.28, 47.34], [-4.16, 4.14, 46.06], [-2.16, 6.2, 45.79], [0.53, 5.49, 45.83], [-1.45, 3.51, 45.83], [-1.01, 5.05, 44.76], [-3.27, 7.31, 43.5], [-2.59, 4.61, 43.5], [-0.56, 6.64, 43.5], [0.11, 3.93, 43.5], [-4.17, 4.15, 42.24], [-3.02, 3.01, 41.2], [-1.67, 7.76, 41.19], [-3.72, 5.72, 41.19], [-1.01, 5.05, 40.99], [-3.27, 7.31, 39.69], [-2.13, 6.18, 38.83], [0.56, 5.52, 38.83], [-1.48, 3.47, 38.83], [-4.18, 4.16, 38.3], [-1.01, 5.05, 36.64], [-3.05, 3.03, 36.11], [-1.69, 7.74, 36.1], [-3.7, 5.74, 36.1], [-3.26, 7.3, 35.24], [-4.17, 4.16, 33.95], [-2.16, 6.2, 33.74], [0.54, 5.5, 33.75], [-1.46, 3.5, 33.75], [-1.01, 5.06, 32.7], [-3.27, 7.31, 31.44], [-2.59, 4.61, 31.44], [-0.56, 6.64, 31.44], [0.11, 3.93, 31.43], [-4.18, 4.16, 30.19], [-3.04, 2.99, 29.14], [-1.67, 7.78, 29.12], [-3.73, 5.7, 29.1], [-1.03, 5.06, 28.91], [-3.29, 7.36, 27.64], [-2.12, 6.22, 26.78], [0.58, 5.55, 26.7], [-1.5, 3.47, 26.86], [-4.13, 4.2, 26.3], [-7.71, 11.76, 48.56], [-9.78, 9.78, 48.18], [-0.33, 2.3, 48.19], [1.73, 4.37, 48.19], [-1.89, 1.88, 47.34], [1.25, 2.79, 46.06], [-0.8, 0.79, 45.79], [-10.27, 8.19, 45.83], [-8.2, 10.26, 45.83], [-7.77, 11.81, 44.76], [-1.92, 1.9, 43.5], [2.81, 3.26, 43.5], [0.79, 1.23, 43.5], [-6.64, 10.69, 43.5], [1.24, 2.8, 42.24], [-9.78, 9.77, 41.2], [-0.32, 2.36, 41.19], [1.68, 4.36, 41.19], [-7.77, 11.81, 40.99], [-1.92, 1.91, 39.69], [-0.78, 0.77, 38.83], [-10.24, 8.22, 38.83], [-8.23, 10.22, 38.83], [1.23, 2.81, 38.3], [-7.76, 11.8, 36.64], [-9.81, 9.79, 36.11], [-0.34, 2.34, 36.1], [1.7, 4.39, 36.1], [-1.91, 1.9, 35.24], [1.23, 2.81, 33.95], [-0.81, 0.79, 33.74], [-10.26, 8.2, 33.75], [-8.21, 10.25, 33.75], [-7.77, 11.81, 32.7], [-1.92, 1.9, 31.44], [2.81, 3.26, 31.44], [0.79, 1.23, 31.44], [-6.64, 10.69, 31.43], [1.22, 2.8, 30.2], [-9.76, 9.77, 29.16], [-0.32, 2.34, 29.15], [1.67, 4.36, 29.11], [-7.78, 11.81, 28.93], [-1.95, 1.88, 27.67], [-0.76, 0.81, 26.75], [-10.27, 8.21, 26.85], [-8.33, 10.24, 26.67], [1.05, 2.8, 26.13]], "relaxed_positions_A": [[-8.1, 8.1, 7.44], [-8.11, 10.12, 8.64], [-6.08, 8.1, 10.29], [-8.11, 8.1, 11.48], [-6.08, 10.13, 11.51], [-8.1, 10.13, 12.74], [-6.08, 8.1, 14.27], [-8.1, 8.1, 16.01], [-6.08, 10.13, 16.01], [-8.1, 10.13, 17.75], [-6.08, 8.1, 19.29], [-8.1, 8.1, 20.53], [-6.07, 10.13, 20.49], [-8.1, 10.14, 21.72], [-5.97, 8.29, 23.42], [-8.19, 8.36, 24.5], [-4.05, 4.05, 7.44], [-4.06, 6.07, 8.64], [-2.03, 4.05, 10.29], [-4.05, 4.05, 11.48], [-2.03, 6.08, 11.51], [-4.05, 6.08, 12.74], [-2.03, 4.05, 14.27], [-4.05, 4.05, 16.01], [-2.03, 6.08, 16.01], [-4.05, 6.08, 17.75], [-2.03, 4.05, 19.29], [-4.06, 4.06, 20.5], [-2.03, 6.08, 20.54], [-4.06, 6.07, 21.77], [-2.07, 3.97, 23.42], [-1.85, 6.07, 24.55], [-4.05, 8.1, 7.44], [-8.11, 6.07, 8.64], [-2.03, 8.1, 10.29], [-4.05, 8.1, 11.48], [-6.08, 6.08, 11.51], [-8.1, 6.08, 12.74], [-6.08, 4.05, 14.27], [-4.05, 8.1, 16.01], [-6.08, 6.08, 16.01], [-8.1, 6.08, 17.75], [-6.08, 4.05, 19.29], [-4.05, 8.11, 20.53], [-6.07, 6.08, 20.54], [-8.11, 6.08, 21.75], [-5.95, 4.18, 23.46], [-6.19, 6.25, 24.84], [-8.1, 12.15, 7.44], [-0.01, 2.02, 8.64], [-10.13, 8.1, 10.29], [4.05, 4.05, 11.48], [2.03, 2.03, 11.51], [0.0, 2.03, 12.74], [-10.13, 8.1, 14.27], [0.0, 0.0, 16.01], [2.03, 2.03, 16.01], [0.0, 2.03, 17.75], [-10.13, 8.1, 19.29], [-0.0, 0.0, 20.5], [2.02, 2.03, 20.5], [0.01, 2.02, 21.75], [-10.26, 8.07, 23.35], [-8.07, 11.71, 24.87], [0.0, 4.05, 7.44], [-0.01, 6.07, 8.64], [2.02, 4.05, 10.29], [-0.0, 4.05, 11.48], [-2.03, 2.03, 11.51], [0.0, 6.08, 12.74], [2.03, 4.05, 14.27], [0.0, 4.05, 16.01], [-2.03, 2.03, 16.01], [0.0, 6.08, 17.75], [2.03, 4.05, 19.29], [-0.0, 4.05, 20.51], [-2.03, 2.03, 20.53], [-0.0, 6.09, 21.72], [1.98, 3.79, 23.38], [-2.24, 1.84, 24.55], [-6.35, 6.35, 48.62], [-4.37, 8.42, 48.24], [-7.07, 9.05, 48.24], [-9.07, 7.07, 48.24], [-8.63, 8.63, 47.39], [-5.49, 9.54, 46.12], [-7.55, 7.54, 45.85], [-4.86, 6.84, 45.89], [-6.84, 4.86, 45.88], [-6.4, 6.4, 44.82], [-8.66, 8.65, 43.56], [-7.98, 5.95, 43.56], [-5.96, 7.98, 43.56], [-5.28, 5.28, 43.55], [-5.51, 9.55, 42.29], [-4.36, 8.41, 41.25], [-7.06, 9.11, 41.25], [-9.11, 7.06, 41.25], [-6.41, 6.4, 41.04], [-8.66, 8.66, 39.75], [-7.52, 7.52, 38.89], [-4.83, 6.87, 38.89], [-6.87, 4.82, 38.89], [-5.51, 9.56, 38.35], [-6.4, 6.4, 36.69], [-4.39, 8.43, 36.16], [-7.08, 9.09, 36.16], [-9.09, 7.09, 36.16], [-8.65, 8.65, 35.3], [-5.51, 9.56, 34.01], [-7.55, 7.54, 33.79], [-4.85, 6.85, 33.8], [-6.85, 4.85, 33.8], [-6.41, 6.4, 32.75], [-8.66, 8.65, 31.49], [-7.98, 5.95, 31.49], [-5.96, 7.98, 31.49], [-5.28, 5.28, 31.49], [-5.5, 9.57, 30.23], [-4.36, 8.4, 29.21], [-7.06, 9.13, 29.15], [-9.1, 7.06, 29.19], [-6.41, 6.43, 28.96], [-8.69, 8.71, 27.69], [-7.56, 7.56, 26.79], [-4.82, 6.88, 26.81], [-6.93, 4.87, 26.83], [-5.49, 9.64, 26.23], [-0.95, 5.0, 48.62], [-3.02, 3.02, 48.24], [-1.66, 7.7, 48.24], [-3.66, 5.72, 48.24], [-3.23, 7.28, 47.39], [-4.14, 4.14, 46.12], [-2.14, 6.19, 45.85], [0.54, 5.48, 45.89], [-1.43, 3.51, 45.88], [-1.0, 5.05, 44.82], [-3.25, 7.3, 43.56], [-2.58, 4.6, 43.56], [-0.55, 6.63, 43.56], [0.12, 3.93, 43.55], [-4.16, 4.15, 42.29], [-3.01, 3.01, 41.25], [-1.66, 7.76, 41.25], [-3.71, 5.71, 41.25], [-1.0, 5.05, 41.04], [-3.26, 7.31, 39.75], [-2.11, 6.17, 38.89], [0.58, 5.52, 38.89], [-1.47, 3.47, 38.89], [-4.16, 4.16, 38.35], [-1.0, 5.05, 36.69], [-3.04, 3.03, 36.16], [-1.68, 7.74, 36.16], [-3.69, 5.74, 36.16], [-3.25, 7.3, 35.3], [-4.16, 4.15, 34.01], [-2.15, 6.19, 33.79], [0.56, 5.5, 33.8], [-1.45, 3.5, 33.8], [-1.0, 5.05, 32.75], [-3.25, 7.3, 31.49], [-2.58, 4.6, 31.49], [-0.55, 6.63, 31.49], [0.12, 3.93, 31.49], [-4.16, 4.16, 30.23], [-3.03, 2.98, 29.21], [-1.67, 7.77, 29.17], [-3.71, 5.7, 29.17], [-1.02, 5.06, 28.96], [-3.27, 7.35, 27.68], [-2.11, 6.2, 26.83], [0.59, 5.56, 26.73], [-1.49, 3.47, 26.93], [-4.09, 4.2, 26.31], [-7.7, 11.76, 48.62], [-9.77, 9.77, 48.24], [-0.31, 2.3, 48.24], [1.74, 4.37, 48.24], [-1.88, 1.88, 47.39], [1.26, 2.79, 46.12], [-0.79, 0.79, 45.85], [-10.26, 8.19, 45.89], [-8.19, 10.26, 45.88], [-7.75, 11.8, 44.82], [-1.9, 1.9, 43.56], [2.83, 3.25, 43.56], [0.8, 1.23, 43.56], [-6.63, 10.68, 43.55], [1.25, 2.8, 42.29], [-9.77, 9.76, 41.25], [-0.31, 2.35, 41.25], [1.69, 4.36, 41.25], [-7.76, 11.8, 41.04], [-1.91, 1.9, 39.75], [-0.76, 0.77, 38.89], [-10.23, 8.22, 38.89], [-8.22, 10.22, 38.89], [1.24, 2.8, 38.35], [-7.75, 11.8, 36.69], [-9.8, 9.78, 36.16], [-0.33, 2.33, 36.16], [1.71, 4.39, 36.16], [-1.9, 1.89, 35.3], [1.25, 2.8, 34.01], [-0.79, 0.79, 33.79], [-10.25, 8.2, 33.8], [-8.2, 10.25, 33.8], [-7.76, 11.8, 32.75], [-1.9, 1.9, 31.49], [2.83, 3.25, 31.49], [0.8, 1.23, 31.49], [-6.63, 10.68, 31.49], [1.24, 2.8, 30.24], [-9.75, 9.77, 29.22], [-0.31, 2.34, 29.21], [1.68, 4.36, 29.17], [-7.77, 11.81, 28.98], [-1.94, 1.88, 27.72], [-0.76, 0.8, 26.81], [-10.26, 8.22, 26.91], [-8.31, 10.25, 26.74], [1.05, 2.77, 26.18]], "largest_force_eV_per_A": 0.012}, "notes_on_the_results": {"warnings": ["AgLaOS's bare levels, and so the dipole, are those of its partly filled plane, and may be far from a real surface's. So may the line-up, where the crystals hardly bond.", "In the slab of Ba₅Nb₄O₁₅, the elements' potentials have shifted from the bulk's by amounts that differ by 0.25 eV, and their mean places its edges.", "The joined cell has rearranged, moving an atom of Ag in AgLaOS by 3.2 Å, and another search could end elsewhere.", "Alone, the slab of AgLaOS has rearranged, moving an atom of Ag by 2.7 Å, much as in the joined cell. Its bare levels are that slab's, and the work is measured against it."]}, "run_times": ["structure search with the learned potential PET-MAD and D3 (224 atoms): 449 s on 16 vCPUs (Intel Xeon).", "r²SCAN+rVV10 potentials and edges of a bulk crystal in our DFT code, 2 runs (8 to 24 atoms): 6 to 13 s each on 16 vCPUs (AMD EPYC, Intel Xeon).", "HSE06 band edges of a bulk crystal in our DFT code (8 atoms): 17 s on 16 vCPUs (Intel Xeon).", "HSE06 band edges of a bulk crystal in our DFT code (24 atoms): 9 s on 60 vCPUs (AMD EPYC).", "r²SCAN+rVV10 relaxation of a slab in our DFT code, 3 runs (80 to 224 atoms): 265 to 2,539 s each on 16 vCPUs (Intel Xeon).", "r²SCAN+rVV10 single point of a slab in our DFT code, 3 runs (80 to 224 atoms): 67 to 488 s each on 16 vCPUs (Intel Xeon)."]}